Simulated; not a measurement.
{"formula": "CoSc6Te5", "space_group": "C2/m", "property": "orbital make-up of the electronic states", "method": {"name": "r²SCAN+rVV10, with Löwdin's projections of the states", "program": "our DFT code", "known_error": "In our tests on 61 crystals, our DFT code and VASP agreed within 0.05 eV on a centre and 1 point on a share nine times in ten, but another choice of orbitals often changes a share by 10 to 60% of itself, and typically moves a centre by 0.1 eV, or by 0.3 for an early metal's d and 0.7 for a metal's p."}, "notes": ["Our DFT code projects the states on free atoms' orbitals, made orthogonal by Löwdin's method, and our own script averages over energy, so counts and shares are approximate.", "A shell's centre is the mean energy of the middle 80% of its filled states, over all its element's atoms, and its marks are the means around their 10% and 90% points. Its count includes its share of the bonds, so a formally empty shell has one too.", "Energies are from the Fermi level, and states are counted down to −12 eV, or −17 for Sc 3d, Te 5s and Te 5p. A shell may have gaps between its marks, so its centre is a mean and needn't be a level. Weight in a distant band can pull a mark far out, and the centre too.", "Densities of states are of both spins, and are converged to about 5%, except beside narrow peaks and in dips. Those at the Fermi level are averaged over about 0.1 eV, so beside a steep edge they take in its tail.", "The rest of the states lies in shells that aren't named, such as most elements' outer s, or in no orbital, as between the atoms. Most metals' empty p shells aren't projected on, so their neighbours' counts and shares take in part of that weight.", "The d shell of Sc is wide enough to take in part of the neighbours' states, so its weight in the filled states and at the Fermi level can be too high.", "These states are calculated without spin–orbit coupling, which would split Te 5p.", "The remaining notes are on the crystal's structure and ground state.", "r²SCAN+rVV10 can give a metal moments that are too large, or that the real one lacks, and can choose the wrong order."], "caution": "The crystal's structure or ground state is in some doubt; see the notes after the results.", "structure": {"cell": {"a": 7.139, "b": 12.402, "c": 7.092, "beta": 109.94}, "sites": [["Co", "2a", 0, 0, 0], ["Sc", "4i", 0.2069, 0, 0.774], ["Sc", "8j", 0.2067, 0.1401, 0.211], ["Te", "2d", 0, 0.5, 0.5], ["Te", "4g", 0, 0.3356, 0], ["Te", "4h", 0, 0.1782, 0.5]], "relaxed_in": "r²SCAN+rVV10", "starting_structure": "a guess, made by putting other elements into another crystal's structure, and relaxing or resizing it with learned potentials"}, "values": {"filled_shells": {"Co 3d": {"electrons_per_atom": 7.9, "centre_eV": -1.98, "lower_mark_eV": -2.4, "upper_mark_eV": -1.7}, "Sc 3d": {"electrons_per_atom": 1.9, "centre_eV": -2.22, "lower_mark_eV": -5.9, "upper_mark_eV": -0.3}, "Te 5s": {"electrons_per_atom": 1.7, "centre_eV": -12.06, "lower_mark_eV": -12.7, "upper_mark_eV": -11.0}, "Te 5p": {"electrons_per_atom": 4.7, "centre_eV": -3.69, "lower_mark_eV": -5.2, "upper_mark_eV": -2.1}}, "states_at_the_fermi_level_per_eV_per_atom": 0.2, "mean_states_per_eV_per_atom_in_ranges_from_the_fermi_level": {"−1.5 to 0 eV": 0.28, "−0.3 to 0 eV": 0.43, "0 to 0.3 eV": 0.28, "0 to 1.5 eV": 0.67}, "shares_at_the_fermi_level_percent": {"Sc 3d": 73, "Te 5p": 6, "Co 3d": 2, "the rest": 19}, "states_at_the_fermi_level_per_eV_per_atom_of_its_element": {"Co 3d": 0.04, "Sc 3d": 0.29, "Te 5s": 0.002, "Te 5p": 0.031}}, "ground_state": {"method": "r²SCAN+rVV10", "program": "our DFT code", "energy_above_hull_meV_per_atom": 6, "magnetic_order": "antiferromagnetic"}, "notes_on_the_results": {"notes": ["Within 1.5 eV of the Fermi level the density of states, per eV and atom and averaged over about 0.1 eV, is highest (1.86) at the upper end of that range. Unaveraged, it is under 0.002, as in a gap or a very light band, from about −1.39 to −0.84 eV.", "The remaining notes are on the crystal's structure and ground state.", "The ground state's bands, in r²SCAN+rVV10, touch or overlap only slightly, and that functional can close a real gap."]}, "run_times": {"this_property": ["Our DFT code, r²SCAN+rVV10 single point with density of states (24 atoms, 108 k-points, 605-point k-mesh for the density of states, spin-polarised): 3.9 min on 16 vCPUs (AMD EPYC)."]}}